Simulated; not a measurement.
{"material": "C2/m Ga₂O₃(100) on Pnnm FeAs₂(101)", "family": "junctions of semiconductors and insulators", "design": {"substrate": "FeAs2", "film": "Ga2O3", "fit": 1}, "method": "One abrupt interface between two stoichiometric slabs in vacuum, at 0 K, with the film strained to the substrate. Indices are on the axes of each space group's standard setting. Each crystal was relaxed beforehand in r²SCAN+rVV10 in VASP. The learned potential PET-MAD ranked its faces and endings, and with D3 chose the arrangement, and but for magnetic metals and some other magnets set the film's thinning and inner displacements and each slab's far face, which DFT holds as they are. r²SCAN+rVV10 in our DFT code (PAW, 480 eV, dipole correction) relaxed up to 6 Å on each side of the interface, and the same atoms of each slab alone, for up to three pairs of endings. The values are those of the pair with the highest work of separation less the cost of its two cuts, which is the potential's less what the bare slabs gain in DFT. Band edges are those of the unstrained bulk crystals in HSE06, plus any spin–orbit shift from r²SCAN in VASP, lined up by the atoms' potentials in each slab's middle, and followed to the interface along any field there.", "check_against_measurements": {"summary": "The valence offsets were compared with published measurements on 103 pairs, whatever face was measured, and the conduction offsets on 40, many of them derived from measured gaps. They were 0.91 and 0.93 eV off (root mean square). Half of the valence offsets were within 0.38 eV, but 19 missed by over 1 eV, and the worst by 3.9 eV. Sorted afterwards, those with a face that is said to be made neutral by a partly filled plane, or with a warning of a field, did no better than predicting no change, and those with a gap of over 6 eV were about 1.2 eV off. The work and the dipole are unchecked. About a fifth of the library was added after this comparison: most of its magnets, ordered alloys and semimetals, every crystal of over 24 atoms, and those with Pr, Nd or a noble gas.", "properties": {"valence offset": {"bar": "missed, with a mean error in a change of 0.92 eV, against a bar of 0.35 and 1.76 for predicting no change", "least_change_taken_as_resolved": "0.95 eV"}, "conduction offset": {"bar": "missed, with a mean error in a change of 0.70 eV, against a bar of 0.35 and 1.42 for predicting no change", "least_change_taken_as_resolved": "0.95 eV"}}}, "known_limit": "Our DFT code often warns that a k-mesh, which is shifted off Γ, lacks the crystal's symmetry. For 107 bulk crystals with that warning, the HSE06 gaps were within 0.1 eV of VASP's. Its effect on the slabs is untested.", "warnings": ["FeAs₂ is taken to have no magnetic order, and so has no spin here, whether or not r²SCAN would give it a moment.", "Nothing tests how far the two crystals would react in time, or whether this interface could be grown. Other faces, endings or oxygen contents can give very different values."], "caution": "Some of these results are doubtful; see the notes after them.", "substrate": {"formula": "FeAs2", "space_group": "Pnnm", "lattice_lengths_A": [5.241, 5.952, 2.864], "face": "(101)", "cells_in_the_ending": 1, "outer_planes_before_relaxing": "As₂, Fe₂ at 0.4 Å, As₂ at 0.9 Å, As₂ at 2.5 Å", "on_the_relaxed_bare_face": "each element's outermost atom lies at a depth of 0.0 Å for As and 0.5 Å for Fe", "hse06_gap_eV": 1.32, "r2scan_rvv10_gap_without_spin_orbit_coupling_eV": 0.52, "spin_orbit_coupling_included": true, "bare_ionisation_energy_eV": 5.39, "bare_electron_affinity_eV": 4.07}, "film": {"formula": "Ga2O3", "space_group": "C2/m", "lattice_lengths_A": [12.235, 3.04, 5.807], "face": "(100)", "cells_in_the_ending": 1, "outer_planes_before_relaxing": "GaO₂, Ga at 1.0 Å, O₂ at 2.1 Å", "on_the_relaxed_bare_face": "each element's outermost atom lies at a depth of 0.0 Å for O and 0.3 Å for Ga", "note": "The lattice lengths are the unstrained crystal's, and the bare levels the strained film's.", "hse06_gap_eV": 4.17, "r2scan_rvv10_gap_without_spin_orbit_coupling_eV": 2.97, "spin_orbit_coupling_included": true, "bare_ionisation_energy_eV": 8.16, "bare_electron_affinity_eV": 3.99}, "fit": "2 cells of Ga₂O₃(100) on 1 of FeAs₂(101), with [001] along [010], in 35.5 Å² and 134 atoms; the film is strained by +2.5% and −1.8% in the plane and −0.4% along its normal", "values": {"valence_offset_eV": -3.15, "conduction_offset_eV": -0.31, "work_of_separation_J_per_m2": 0.65, "shortest_distance_across_A": 2.44, "interface_dipole_eV": -0.38, "alignment": "staggered (type II), with the lower conduction edge in Ga₂O₃ and the higher valence edge in FeAs₂"}, "standard_errors": {}, "definitions": {"valence_offset_eV": "The film's valence edge less the substrate's.", "conduction_offset_eV": "The film's conduction edge less the substrate's.", "work_of_separation_J_per_m2": "The energy to part the interface into two relaxed slabs, with the film still strained.", "shortest_distance_across_A": "The shortest distance between an atom of the substrate and one of the film.", "interface_dipole_eV": "How far joining raises the film's levels against the substrate's, from where a common vacuum level puts them."}, "search": ["the learned potential PET-MAD, with D3's dispersion, relaxed 32 placings, and has a work of separation of 0.86 J/m² for this one", "FeAs₂ ends, before relaxing and in one cell of its face, in As₂, Fe₂ at 0.4 Å, As₂ at 0.9 Å, As₂ at 2.5 Å", "Ga₂O₃ ends, before relaxing and in one cell of its face, in GaO₂, Ga at 1.0 Å, O₂ at 2.1 Å"], "other_endings": [], "bonding": "shortest distance across 2.44 Å (O–Fe, the film's atom first); contacts within 1.17 times their covalent radii and 0.7 Å of both atoms' shortest: none", "structure": {"cell_A": [[5.952, 0.0, 0.0], [0.0, 5.972, 0.0], [0.0, 0.0, 57.6]], "symbols": "As As Fe Fe As As As As Fe Fe As As As As Fe Fe As As As As Fe Fe As As As As Fe Fe As As As As Fe Fe As As As As Fe Fe As As As As Fe Fe As As As As Fe Fe As As O O Ga Ga O O Ga Ga O O O O Ga Ga O O Ga Ga O O O O Ga Ga O O Ga Ga O O O O Ga Ga O O Ga Ga O O O O Ga Ga O O Ga Ga O O O O Ga Ga O O Ga Ga O O O O Ga Ga O O Ga Ga O O O O Ga Ga O O Ga Ga O O", "substrate_atoms": 54, "positions_from_the_learned_potential_A": [[2.11, 4.21, 6.54], [0.87, 1.22, 6.55], [0.06, 5.09, 6.97], [2.92, 2.1, 6.97], [3.81, 5.94, 7.12], [5.12, 2.96, 7.12], [2.16, 2.83, 8.98], [0.82, 5.81, 8.98], [5.94, 3.64, 9.42], [2.99, 0.65, 9.42], [3.81, 4.5, 9.82], [5.12, 1.51, 9.82], [2.16, 1.44, 11.46], [0.82, 4.43, 11.46], [0.0, 2.27, 11.91], [2.98, 5.25, 11.91], [3.79, 3.09, 12.36], [5.13, 0.1, 12.36], [2.16, 0.07, 13.97], [0.82, 3.06, 13.97], [0.0, 0.89, 14.42], [2.98, 3.88, 14.42], [3.79, 1.71, 14.87], [5.13, 4.7, 14.87], [2.16, 4.67, 16.48], [0.82, 1.68, 16.48], [0.0, 5.49, 16.93], [2.98, 2.51, 16.93], [3.79, 0.34, 17.38], [5.13, 3.33, 17.38], [2.16, 3.3, 19.0], [0.82, 0.31, 19.0], [0.0, 4.12, 19.45], [2.98, 1.13, 19.45], [3.79, 4.94, 19.89], [5.13, 1.95, 19.89], [2.16, 1.92, 21.51], [0.82, 4.91, 21.51], [0.0, 2.75, 21.96], [2.98, 5.73, 21.96], [3.79, 3.57, 22.41], [5.13, 0.58, 22.41], [2.15, 0.54, 24.01], [0.83, 3.53, 24.01], [0.01, 1.37, 24.48], [2.96, 4.35, 24.48], [3.78, 2.19, 24.89], [5.16, 5.17, 24.88], [2.14, 5.17, 26.57], [0.83, 2.18, 26.56], [5.92, 0.05, 27.01], [3.01, 3.03, 27.01], [3.8, 0.89, 27.16], [5.14, 3.88, 27.16], [1.21, 1.64, 51.06], [4.61, 1.64, 51.04], [5.89, 0.15, 50.78], [2.91, 1.64, 50.23], [2.9, 0.14, 49.14], [5.92, 0.14, 48.89], [5.88, 1.64, 47.85], [3.0, 3.13, 47.2], [4.23, 1.64, 47.05], [1.59, 1.64, 46.99], [2.81, 0.14, 45.18], [0.12, 3.15, 45.09], [1.37, 1.66, 45.01], [4.44, 0.15, 44.24], [4.39, 1.64, 43.17], [1.5, 1.64, 43.08], [1.46, 0.15, 42.02], [4.53, 1.63, 41.25], [5.77, 0.14, 41.16], [3.09, 0.16, 41.08], [4.3, 1.63, 39.26], [1.62, 1.66, 39.17], [2.86, 0.16, 39.09], [5.93, 1.64, 38.32], [5.88, 0.15, 37.26], [3.0, 0.15, 37.16], [2.95, 1.64, 36.1], [0.07, 3.12, 35.33], [1.31, 1.63, 35.24], [4.58, 1.66, 35.16], [5.79, 0.15, 33.32], [3.15, 3.14, 33.24], [4.38, 1.65, 33.19], [1.5, 0.16, 32.48], [1.46, 1.65, 31.4], [4.5, 1.64, 31.2], [4.49, 0.15, 30.16], [1.48, 1.65, 29.51], [2.77, 0.16, 29.38], [0.2, 0.15, 29.17], [1.21, 4.62, 51.06], [4.61, 4.62, 51.04], [5.89, 3.13, 50.78], [2.91, 4.62, 50.23], [2.9, 3.13, 49.14], [5.92, 3.13, 48.89], [5.88, 4.62, 47.85], [3.0, 0.14, 47.2], [4.23, 4.62, 47.05], [1.59, 4.63, 46.99], [2.81, 3.12, 45.18], [0.12, 0.16, 45.09], [1.37, 4.64, 45.01], [4.44, 3.14, 44.24], [4.39, 4.63, 43.17], [1.5, 4.63, 43.08], [1.46, 3.14, 42.02], [4.53, 4.62, 41.25], [5.77, 3.12, 41.16], [3.09, 3.15, 41.08], [4.3, 4.62, 39.26], [1.62, 4.64, 39.17], [2.86, 3.15, 39.09], [5.93, 4.63, 38.32], [5.88, 3.14, 37.26], [3.0, 3.14, 37.16], [2.95, 4.63, 36.1], [0.07, 0.14, 35.33], [1.31, 4.62, 35.24], [4.58, 4.64, 35.16], [5.79, 3.14, 33.32], [3.15, 0.16, 33.25], [4.38, 4.63, 33.19], [1.48, 3.14, 32.48], [1.46, 4.64, 31.4], [4.48, 4.63, 31.2], [4.45, 3.13, 30.16], [1.5, 4.64, 29.51], [2.78, 3.14, 29.19], [0.2, 3.15, 29.36]], "relaxed_positions_A": [[2.11, 4.21, 6.54], [0.87, 1.22, 6.55], [0.06, 5.09, 6.97], [2.92, 2.1, 6.97], [3.81, 5.94, 7.12], [5.12, 2.96, 7.12], [2.16, 2.83, 8.98], [0.82, 5.81, 8.98], [5.94, 3.64, 9.42], [2.99, 0.65, 9.42], [3.81, 4.5, 9.82], [5.12, 1.51, 9.82], [2.16, 1.44, 11.46], [0.82, 4.43, 11.46], [0.0, 2.27, 11.91], [2.98, 5.25, 11.91], [3.79, 3.09, 12.36], [5.13, 0.1, 12.36], [2.16, 0.07, 13.97], [0.82, 3.06, 13.97], [0.0, 0.89, 14.42], [2.98, 3.88, 14.42], [3.79, 1.71, 14.87], [5.13, 4.7, 14.87], [2.16, 4.67, 16.48], [0.82, 1.68, 16.48], [0.0, 5.49, 16.93], [2.98, 2.51, 16.93], [3.79, 0.34, 17.38], [5.13, 3.33, 17.38], [2.16, 3.3, 19.0], [0.82, 0.31, 19.0], [0.0, 4.12, 19.45], [2.98, 1.13, 19.45], [3.79, 4.94, 19.89], [5.13, 1.95, 19.89], [2.16, 1.92, 21.51], [0.82, 4.91, 21.51], [0.0, 2.75, 21.96], [2.98, 5.73, 21.96], [3.79, 3.57, 22.41], [5.13, 0.58, 22.41], [2.15, 0.53, 24.02], [0.83, 3.51, 24.02], [0.01, 1.36, 24.48], [2.96, 4.35, 24.48], [3.79, 2.18, 24.88], [5.14, 5.17, 24.89], [2.14, 5.11, 26.61], [0.84, 2.12, 26.6], [5.9, -0.01, 26.96], [3.03, 2.97, 26.93], [3.81, 0.84, 27.23], [5.11, 3.82, 27.23], [1.21, 1.65, 51.23], [4.6, 1.65, 51.21], [5.88, 0.16, 50.94], [2.9, 1.65, 50.39], [2.89, 0.15, 49.31], [5.91, 0.16, 49.05], [5.88, 1.65, 48.01], [3.0, 3.14, 47.36], [4.22, 1.65, 47.22], [1.58, 1.65, 47.16], [2.8, 0.15, 45.34], [0.12, 3.16, 45.26], [1.36, 1.67, 45.17], [4.43, 0.16, 44.4], [4.39, 1.65, 43.34], [1.5, 1.66, 43.25], [1.45, 0.16, 42.19], [4.52, 1.64, 41.42], [5.76, 0.15, 41.33], [3.08, 0.18, 41.25], [4.3, 1.64, 39.42], [1.61, 1.67, 39.34], [2.86, 0.18, 39.26], [5.93, 1.65, 38.49], [5.88, 0.16, 37.42], [2.99, 0.16, 37.33], [2.95, 1.66, 36.27], [0.06, 3.13, 35.5], [1.31, 1.64, 35.41], [4.58, 1.67, 35.33], [5.8, 0.17, 33.51], [3.15, 3.15, 33.44], [4.38, 1.66, 33.33], [1.5, 0.17, 32.65], [1.46, 1.66, 31.59], [4.49, 1.66, 31.39], [4.5, 0.17, 30.31], [1.49, 1.66, 29.7], [2.78, 0.17, 29.55], [0.22, 0.16, 29.38], [1.21, 4.64, 51.23], [4.6, 4.64, 51.21], [5.88, 3.14, 50.94], [2.9, 4.63, 50.39], [2.89, 3.14, 49.31], [5.91, 3.14, 49.05], [5.88, 4.64, 48.01], [3.0, 0.16, 47.36], [4.22, 4.64, 47.22], [1.58, 4.64, 47.16], [2.8, 3.14, 45.34], [0.12, 0.18, 45.26], [1.36, 4.65, 45.17], [4.43, 3.15, 44.4], [4.39, 4.64, 43.34], [1.5, 4.64, 43.25], [1.45, 3.15, 42.19], [4.52, 4.63, 41.42], [5.76, 3.13, 41.33], [3.08, 3.16, 41.25], [4.3, 4.63, 39.42], [1.61, 4.65, 39.34], [2.86, 3.16, 39.26], [5.93, 4.64, 38.49], [5.88, 3.15, 37.42], [2.99, 3.15, 37.33], [2.95, 4.64, 36.27], [0.06, 0.15, 35.5], [1.31, 4.63, 35.41], [4.58, 4.66, 35.33], [5.79, 3.15, 33.51], [3.15, 0.17, 33.46], [4.38, 4.65, 33.33], [1.49, 3.15, 32.64], [1.46, 4.65, 31.59], [4.49, 4.65, 31.39], [4.45, 3.15, 30.32], [1.5, 4.64, 29.7], [2.77, 3.15, 29.44], [0.2, 3.16, 29.52]], "largest_force_eV_per_A": 0.059}, "notes_on_the_results": {"warnings": ["The slab of FeAs₂ carries a field, by which its levels are put 0.26 eV lower at the interface than in its middle. The values are less sure for that.", "Alone, the slab of FeAs₂ has states deep in its gap, as a face that isn't fully reconstructed does. Its bare levels, the dipole and the work may therefore be far from a real surface's, and so may the line-up where the crystals hardly bond.", "The joined cell has next to no gap in r²SCAN, so the offsets depend on how the states there are filled."]}, "run_times": ["structure search with the learned potential PET-MAD and D3 (134 atoms): 377 s on 16 vCPUs (AMD EPYC).", "r²SCAN+rVV10 potentials and edges of a bulk crystal in our DFT code, 2 runs (6 to 10 atoms): 6 to 11 s each on 16 vCPUs (AMD EPYC).", "HSE06 band edges of a bulk crystal in our DFT code, 2 runs (6 to 10 atoms): 8 to 10 s each on 16 vCPUs (AMD EPYC).", "r²SCAN+rVV10 relaxation of a slab in our DFT code, 3 runs (54 to 134 atoms): 75 to 992 s each on 16 vCPUs (AMD EPYC).", "r²SCAN+rVV10 single point of a slab in our DFT code, 3 runs (54 to 134 atoms): 38 to 189 s each on 16 vCPUs (AMD EPYC)."]}